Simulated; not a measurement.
{"series": "Reactions of ScBr3 in the gas: abstraction at Sc–Br", "what_changes": "the other molecule", "about": "These values are gathered from the members' own records, and the series may have further members that aren't given here. A pair of members is compared in the methods that have both. The methods disagree on it if two put it in opposite orders, each by more than any stated margin, and it's otherwise too close to tell if one is within that margin. Signs are counted likewise. A percentage is null where the mean size is within the margin. Agreement between methods doesn't show that they're right.", "quantities": [{"quantity": "the reaction's enthalpy at 298 K, in kJ/mol", "methods_and_checks": ["Single points in def2-TZVPD in PySCF, on ωB97X-D3(BJ) structures (or in a few cases ωB97X-V's) that the learned potential OrbMol-v2 proposed, with harmonic thermal terms. Each is one reaction of free molecules in the gas, which was listed by rule, and the pair may react faster in another way. Against measurements on small molecules, ωB97M-V missed three of our five marks. Its reaction enthalpies are off by 7 kJ/mol on average (8%) in 27 cases with no transition metal, which passed, and by 20 (24%) in 14 with one, which missed. Its 16 rates of abstraction are off threefold on average, which passed. Its 12 other rates are off twentyfold, and their changes between like cases by 106%, which missed. The worst are its only two of transition metals: Ti(NMe2)4 with NH3 is ten million times too slow, for no known reason, and Fe(CO)4 with H2, which changes spin, 20,000 times too fast. Its 20 activation energies are off by 7 kJ/mol (42%), which missed. In that order CCSD(T), which lacks that Ti case, is off by 6%, 16%, elevenfold, eightfold and 21%. Four more cases have no calculated rate. Nearly all the rates are of silanes and germanes, and none is of Mo, W, Ru, Rh or Ir, nor of an exchange between centres, a silylation, an addition to an oxo or a transfer of O."], "members": [{"member": "ScBr3 + CH3 → ScBr2 + CH3Br", "ωB97M-V": 113.4, "PW6B95-D3(BJ)": 127.0, "PBE0-D3(BJ)": 132.6, "r²SCAN-D4": 172.1}, {"member": "ScBr3 + GeH3 → ScBr2 + GeH3Br", "note": "Its own record has doubts.", "ωB97M-V": 61.0, "PW6B95-D3(BJ)": 72.5, "PBE0-D3(BJ)": 77.3, "r²SCAN-D4": 106.6}, {"member": "ScBr3 + H → ScBr2 + HBr", "note": "Its own record has doubts.", "ωB97M-V": 45.3, "PW6B95-D3(BJ)": 60.9, "PBE0-D3(BJ)": 68.6, "r²SCAN-D4": 88.9}, {"member": "ScBr3 + SiCl3 → ScBr2 + SiBrCl3", "ωB97M-V": 20.0, "PW6B95-D3(BJ)": 46.0, "PBE0-D3(BJ)": 50.5, "r²SCAN-D4": 79.8}, {"member": "ScBr3 + SiH3 → ScBr2 + SiH3Br", "note": "Its own record has doubts.", "ωB97M-V": 18.2, "PW6B95-D3(BJ)": 37.8, "PBE0-D3(BJ)": 45.8, "r²SCAN-D4": 74.9}], "agreement": {"margin": 4.0, "all methods": {"on_each_member's_sign": {"agree": 5, "disagree": 0}, "on_each_pair's_order": {"agree": 9, "disagree": 0, "too_close_to_tell": 1}}, "PW6B95-D3(BJ) against ωB97M-V": {"on_each_member's_sign": {"agree": 5, "disagree": 0}, "on_each_pair's_order": {"agree": 9, "disagree": 0, "too_close_to_tell": 1}, "mean_difference": 17.3, "mean_absolute_difference_as_percent_of_the_mean_size": 33.5, "mean_absolute_difference_in_changes_between_members_as_percent_of_their_mean_size": 15.1}, "PBE0-D3(BJ) against ωB97M-V": {"on_each_member's_sign": {"agree": 5, "disagree": 0}, "on_each_pair's_order": {"agree": 9, "disagree": 0, "too_close_to_tell": 1}, "mean_difference": 23.4, "mean_absolute_difference_as_percent_of_the_mean_size": 45.3, "mean_absolute_difference_in_changes_between_members_as_percent_of_their_mean_size": 15.9}, "r²SCAN-D4 against ωB97M-V": {"on_each_member's_sign": {"agree": 5, "disagree": 0}, "on_each_pair's_order": {"agree": 9, "disagree": 0, "too_close_to_tell": 1}, "mean_difference": 52.9, "mean_absolute_difference_as_percent_of_the_mean_size": 102.5, "mean_absolute_difference_in_changes_between_members_as_percent_of_their_mean_size": 19.7}}}, {"quantity": "the enthalpy of the fastest path's highest saddle over the free reactants at 298 K, in kJ/mol", "methods_and_checks": ["Single points in def2-TZVPD in PySCF, on ωB97X-D3(BJ) structures (or in a few cases ωB97X-V's) that the learned potential OrbMol-v2 proposed, with harmonic thermal terms. Each is one reaction of free molecules in the gas, which was listed by rule, and the pair may react faster in another way. Against measurements on small molecules, ωB97M-V missed three of our five marks. Its reaction enthalpies are off by 7 kJ/mol on average (8%) in 27 cases with no transition metal, which passed, and by 20 (24%) in 14 with one, which missed. Its 16 rates of abstraction are off threefold on average, which passed. Its 12 other rates are off twentyfold, and their changes between like cases by 106%, which missed. The worst are its only two of transition metals: Ti(NMe2)4 with NH3 is ten million times too slow, for no known reason, and Fe(CO)4 with H2, which changes spin, 20,000 times too fast. Its 20 activation energies are off by 7 kJ/mol (42%), which missed. In that order CCSD(T), which lacks that Ti case, is off by 6%, 16%, elevenfold, eightfold and 21%. Four more cases have no calculated rate. Nearly all the rates are of silanes and germanes, and none is of Mo, W, Ru, Rh or Ir, nor of an exchange between centres, a silylation, an addition to an oxo or a transfer of O."], "members": [{"member": "ScBr3 + CH3 → ScBr2 + CH3Br", "ωB97M-V": 73.1, "PW6B95-D3(BJ)": 55.2, "PBE0-D3(BJ)": 53.1, "r²SCAN-D4": 54.0}, {"member": "ScBr3 + GeH3 → ScBr2 + GeH3Br", "note": "Its own record has doubts.", "ωB97M-V": -10.1, "PW6B95-D3(BJ)": -6.6, "PBE0-D3(BJ)": -3.9, "r²SCAN-D4": 14.1}, {"member": "ScBr3 + H → ScBr2 + HBr", "note": "Its own record has doubts.", "ωB97M-V": -1.7, "PW6B95-D3(BJ)": 6.0, "PBE0-D3(BJ)": 7.6, "r²SCAN-D4": 10.0}, {"member": "ScBr3 + SiH3 → ScBr2 + SiH3Br", "note": "Its own record has doubts.", "ωB97M-V": -36.7, "PW6B95-D3(BJ)": -40.7, "PBE0-D3(BJ)": -40.4, "r²SCAN-D4": -32.8}], "agreement": {"margin": 4.0, "all methods": {"on_each_member's_sign": {"agree": 2, "disagree": 1, "too_close_to_tell": 1}, "on_each_pair's_order": {"agree": 5, "disagree": 1}}, "PW6B95-D3(BJ) against ωB97M-V": {"on_each_member's_sign": {"agree": 3, "disagree": 0, "too_close_to_tell": 1}, "on_each_pair's_order": {"agree": 6, "disagree": 0}, "mean_difference": -2.67, "mean_absolute_difference_as_percent_of_the_mean_size": 27.2, "mean_absolute_difference_in_changes_between_members_as_percent_of_their_mean_size": 25.0}, "PBE0-D3(BJ) against ωB97M-V": {"on_each_member's_sign": {"agree": 2, "disagree": 0, "too_close_to_tell": 2}, "on_each_pair's_order": {"agree": 6, "disagree": 0}, "mean_difference": -2.05, "mean_absolute_difference_as_percent_of_the_mean_size": 32.2, "mean_absolute_difference_in_changes_between_members_as_percent_of_their_mean_size": 29.0}, "r²SCAN-D4 against ωB97M-V": {"on_each_member's_sign": {"agree": 2, "disagree": 1, "too_close_to_tell": 1}, "on_each_pair's_order": {"agree": 5, "disagree": 1}, "mean_difference": 5.18, "mean_absolute_difference_as_percent_of_the_mean_size": 48.4, "mean_absolute_difference_in_changes_between_members_as_percent_of_their_mean_size": 40.8}}}]}